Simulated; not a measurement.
{"series": "Core-level shifts of the host's atoms around a guest on a site of Zr next to Mg on a site of Zr in monoclinic ZrO₂", "what_changes": "the guest and the charge, and with them at times the shape or the kind of site", "about": "These values are gathered from the members' own records, and the series may have further members that aren't given here. A pair of members is compared in the methods that have both. The methods disagree on it if two put it in opposite orders, each by more than any stated margin, and it's otherwise too close to tell if one is within that margin. Signs are counted likewise. A percentage is null where the mean size is within the margin. Agreement between methods doesn't show that they're right.", "quantities": [{"quantity": "the O 1s shift of any O that is bonded to H, or else of the defect's own O, or else of the one whose bonds it changes most, or if our count of bonds finds none, of the one within 5.5 Å that has the largest initial-state shift, against its own site in the perfect crystal (or, if it's on none, the mean of the sites), in eV", "methods_and_checks": ["Each is a ΔSCF shift in VASP, with a whole core hole, on r²SCAN's structure in a cell of 144 sites, and is positive for a higher binding energy. A small v is a vacancy. This method missed its lab check: r²SCAN's shifts of hosts' atoms were a mean 56% off those measured for the same bonds at surfaces, at interfaces and in films, mostly too large at charged defects and too small at neutral ones, and its shifts of guests were 89% off. That of Si–H in silicon had the wrong sign, and no metal's line was checked."], "members": [{"member": "Ge_Zr–Mg_Zr(-2)", "note": "The O is on or near a site of its own, 1.8 Å from the nearest part of the defect, and has 1 Ge at 1.83 Å, 1 Mg at 2.12 Å and 1 Zr at 2.12 Å.", "r²SCAN": -0.4, "HSE06": -0.44, "PBEsol": -0.42}, {"member": "Hf_Zr–Mg_Zr(-2)", "note": "The O is on or near a site of its own, 2.2 Å from the nearest part of the defect, and has 2 Zr at 2.10 to 2.23 Å, 1 Hf at 2.17 Å and 1 Mg at 2.26 Å.", "r²SCAN": -0.73, "HSE06": -0.79, "PBEsol": -0.71}, {"member": "Hf_Zr–Mg_Zr(0)", "note": "The O is on or near a site of its own, 2.1 Å from the nearest part of the defect, and has 1 O at 1.49 Å, 1 Mg at 2.06 Å and 1 Zr at 2.22 Å.", "r²SCAN": 2.16, "HSE06": 2.28, "PBEsol": 2.01}, {"member": "Mg_Zr–Mg_Zr(-2)", "note": "The O is on or near a site of its own, 2.0 Å from the nearest part of the defect, and has 1 O at 1.49 Å, 1 Mg at 2.04 Å and 1 Zr at 2.23 Å. Another O's initial-state shift in r²SCAN is the other way, -1.09 eV against this one's +1.55.", "r²SCAN": 1.87, "HSE06": 1.97, "PBEsol": 1.73}], "agreement": {"margin": 0.1, "all methods": {"on_each_member's_sign": {"agree": 4, "disagree": 0}, "on_each_pair's_order": {"agree": 6, "disagree": 0}}, "HSE06 against r²SCAN": {"on_each_member's_sign": {"agree": 4, "disagree": 0}, "on_each_pair's_order": {"agree": 6, "disagree": 0}, "mean_difference": 0.03, "mean_absolute_difference_as_percent_of_the_mean_size": 6.2, "mean_absolute_difference_in_changes_between_members_as_percent_of_their_mean_size": 6.2}, "PBEsol against r²SCAN": {"on_each_member's_sign": {"agree": 4, "disagree": 0}, "on_each_pair's_order": {"agree": 6, "disagree": 0}, "mean_difference": -0.0725, "mean_absolute_difference_as_percent_of_the_mean_size": 6.4, "mean_absolute_difference_in_changes_between_members_as_percent_of_their_mean_size": 5.8}}}]}